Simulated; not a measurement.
{"material": "F-43m NbRuSb(110) on P-4m2 Ga₂AsP(112) [zincblende (110)]", "family": "junctions of semiconductors and insulators", "design": {"substrate": "Ga2AsP", "film": "NbRuSb", "fit": 1}, "method": "One abrupt interface between two stoichiometric slabs in vacuum, at 0 K, with the film strained to the substrate. Indices are on the axes of each space group's standard setting. Each crystal was relaxed beforehand in r²SCAN+rVV10 in VASP. The learned potential PET-MAD ranked its faces and endings, and with D3 chose the arrangement, and but for magnetic metals and some other magnets set the film's thinning and inner displacements and each slab's far face, which DFT holds as they are. r²SCAN+rVV10 in our DFT code (PAW, 480 eV, dipole correction) relaxed up to 6 Å on each side of the interface, and the same atoms of each slab alone, for up to three pairs of endings. The values are those of the pair with the highest work of separation less the cost of its two cuts, which is the potential's less what the bare slabs gain in DFT. Band edges are those of the unstrained bulk crystals in HSE06, plus any spin–orbit shift from r²SCAN in VASP, lined up by the atoms' potentials in each slab's middle, and followed to the interface along any field there.", "check_against_measurements": {"summary": "The valence offsets were compared with published measurements on 103 pairs, whatever face was measured, and the conduction offsets on 40, many of them derived from measured gaps. They were 0.91 and 0.93 eV off (root mean square). Half of the valence offsets were within 0.38 eV, but 19 missed by over 1 eV, and the worst by 3.9 eV. Sorted afterwards, those with a face that is said to be made neutral by a partly filled plane, or with a warning of a field, did no better than predicting no change, and those with a gap of over 6 eV were about 1.2 eV off. The work and the dipole are unchecked. About a fifth of the library was added after this comparison: most of its magnets, ordered alloys and semimetals, every crystal of over 24 atoms, and those with Pr, Nd or a noble gas.", "properties": {"valence offset": {"bar": "missed, with a mean error in a change of 0.92 eV, against a bar of 0.35 and 1.76 for predicting no change", "least_change_taken_as_resolved": "0.95 eV"}, "conduction offset": {"bar": "missed, with a mean error in a change of 0.70 eV, against a bar of 0.35 and 1.42 for predicting no change", "least_change_taken_as_resolved": "0.95 eV"}}}, "known_limit": "Our DFT code often warns that a k-mesh, which is shifted off Γ, lacks the crystal's symmetry. For 107 bulk crystals with that warning, the HSE06 gaps were within 0.1 eV of VASP's. Its effect on the slabs is untested.", "warnings": ["Ga₂AsP is a small ordered cell, which stands for a crystal whose mixed atoms are usually disordered. Its gap and band edges may differ from a random one's by a few tenths of an eV.", "Nothing tests how far the two crystals would react in time, or whether this interface could be grown. Other faces, endings or oxygen contents can give very different values."], "caution": "Some of these results are doubtful; see the notes after them.", "substrate": {"formula": "Ga2AsP", "space_group": "P-4m2", "lattice_lengths_A": [3.912, 3.912, 5.561], "face": "(112)", "cells_in_the_ending": 1, "outer_planes_before_relaxing": "Ga₂AsP, Ga₂AsP at 2.0 Å", "on_the_relaxed_bare_face": "each element's outermost atom lies at a depth of 0.0 Å for As, 0.1 Å for P and 0.7 Å for Ga", "hse06_gap_eV": 1.76, "r2scan_rvv10_gap_without_spin_orbit_coupling_eV": 1.45, "spin_orbit_coupling_included": true, "bare_ionisation_energy_eV": 5.39, "bare_electron_affinity_eV": 3.63}, "film": {"formula": "NbRuSb", "space_group": "F-43m", "lattice_lengths_A": [6.15, 6.15, 6.15], "face": "(110)", "cells_in_the_ending": 1, "outer_planes_before_relaxing": "NbRuSb, NbRuSb at 2.2 Å", "on_the_relaxed_bare_face": "each element's outermost atom lies at a depth of 0.0 Å for Sb, 0.3 Å for Nb and 0.3 Å for Ru", "note": "The lattice lengths are the unstrained crystal's, and the bare levels the strained film's.", "hse06_gap_eV": 0.99, "r2scan_rvv10_gap_without_spin_orbit_coupling_eV": 0.56, "spin_orbit_coupling_included": true, "bare_ionisation_energy_eV": 4.78, "bare_electron_affinity_eV": 3.78}, "fit": "3 cells of NbRuSb(110) on 2 of Ga₂AsP(112), with [1-1-2] along [11-1], in 86.8 Å² and 195 atoms; the film is strained by +4.2% and +3.9% in the plane and −3.8% along its normal", "values": {"valence_offset_eV": -0.17, "conduction_offset_eV": -0.94, "work_of_separation_J_per_m2": 1.82, "shortest_distance_across_A": 2.48, "interface_dipole_eV": -0.79, "alignment": "staggered (type II), with the lower conduction edge in NbRuSb and the higher valence edge in Ga₂AsP"}, "standard_errors": {}, "definitions": {"valence_offset_eV": "The film's valence edge less the substrate's.", "conduction_offset_eV": "The film's conduction edge less the substrate's.", "work_of_separation_J_per_m2": "The energy to part the interface into two relaxed slabs, with the film still strained.", "shortest_distance_across_A": "The shortest distance between an atom of the substrate and one of the film.", "interface_dipole_eV": "How far joining raises the film's levels against the substrate's, from where a common vacuum level puts them."}, "search": ["the learned potential PET-MAD, with D3's dispersion, relaxed 32 placings, and has a work of separation of 1.76 J/m² for this one", "Ga₂AsP ends, before relaxing and in one cell of its face, in Ga₂AsP, Ga₂AsP at 2.0 Å", "NbRuSb ends, before relaxing and in one cell of its face, in NbRuSb, NbRuSb at 2.2 Å", "Ga₂AsP's indices are on its ordered cell's axes, and its (112) is the (110) face of its parent zincblende"], "other_endings": [], "bonding": "shortest distance across 2.48 Å (Nb–P, the film's atom first); contacts within 1.17 times their covalent radii and 0.7 Å of both atoms' shortest: Nb–P 2.3 per nm² at 2.48–2.56 Å, Ru–As 2.3 per nm² at 2.51–2.62 Å, Ru–Ga 2.3 per nm² at 2.52–2.54 Å, Ru–P 1.2 per nm² at 2.52 Å, Nb–As 3.5 per nm² at 2.59–2.71 Å, Sb–P 1.2 per nm² at 2.62 Å, Sb–Ga 3.5 per nm² at 2.78–2.86 Å, Nb–Ga 3.5 per nm² at 2.92–3.14 Å", "structure": {"cell_A": [[0.0, 7.845, 0.0], [-11.065, 0.0, 0.0], [0.0, 0.0, 60.48]], "symbols": "Ga As P Ga Ga As P Ga Ga As P Ga Ga As P Ga Ga As P Ga Ga As P Ga Ga As P Ga Ga As P Ga Ga As P Ga Ga As P Ga Ga As P Ga Ga As P Ga Ga As P Ga Ga As P Ga Ga As P Ga Ga As P Ga Ga As P Ga Ga As P Ga Ga As P Ga Ga As P Ga Ga As P Ga Ga As P Ga Ga As P Ga Ga As P Ga Nb Ru Sb Nb Ru Sb Nb Ru Sb Nb Ru Sb Nb Ru Sb Nb Ru Sb Nb Ru Sb Nb Ru Sb Nb Ru Sb Nb Ru Sb Nb Ru Sb Nb Ru Sb Nb Ru Sb Nb Ru Sb Nb Ru Sb Nb Ru Sb Nb Ru Sb Nb Ru Sb Nb Ru Sb Nb Ru Sb Nb Ru Sb Nb Ru Sb Nb Ru Sb Nb Ru Sb Nb Ru Sb Nb Ru Sb Nb Ru Sb Nb Ru Sb Nb Ru Sb Nb Ru Sb Nb Ru Sb Nb Ru Sb Nb Ru Sb", "substrate_atoms": 96, "positions_from_the_learned_potential_A": [[-3.71, 3.82, 8.5], [-2.58, 5.83, 7.82], [-2.62, 1.84, 7.94], [-3.8, 7.78, 8.54], [-1.37, 1.84, 9.96], [-5.54, 3.85, 10.05], [-5.54, 7.76, 10.09], [-1.41, 5.85, 10.0], [-4.12, 7.74, 12.01], [-2.74, 1.89, 12.01], [-2.75, 5.8, 12.0], [-4.15, 3.88, 12.06], [-1.38, 5.77, 13.94], [-5.53, 7.76, 13.98], [-5.53, 3.84, 13.98], [-1.38, 1.92, 14.01], [-4.15, 3.82, 15.91], [-2.77, 5.81, 15.94], [-2.77, 1.89, 15.94], [-4.15, 7.81, 15.97], [-1.38, 1.87, 17.87], [-5.53, 3.86, 17.9], [-5.53, 7.78, 17.9], [-1.38, 5.86, 17.94], [-4.15, 7.76, 19.83], [-2.77, 1.91, 19.86], [-2.77, 5.83, 19.86], [-4.15, 3.91, 19.9], [-1.38, 5.81, 21.79], [-5.53, 7.8, 21.82], [-5.53, 3.88, 21.82], [-1.38, 1.96, 21.86], [-4.15, 3.86, 23.75], [-2.77, 5.85, 23.78], [-2.77, 1.93, 23.78], [-4.15, 0.0, 23.82], [-1.43, 1.93, 25.76], [-5.54, 3.88, 25.74], [-5.51, 7.81, 25.72], [-1.36, 5.85, 25.76], [-4.35, 7.79, 27.85], [-2.82, 1.95, 27.79], [-2.86, 5.87, 27.58], [-4.22, 3.95, 27.79], [-1.59, 5.84, 29.53], [-3.64, 7.04, 30.57], [-5.78, 4.11, 29.63], [-1.29, 2.02, 29.68], [-9.24, 3.82, 8.5], [-8.11, 5.83, 7.82], [-8.15, 1.84, 7.94], [-9.33, 7.78, 8.54], [-6.9, 1.84, 9.96], [-0.01, 3.85, 10.05], [-0.0, 7.76, 10.09], [-6.94, 5.85, 10.0], [-9.65, 7.74, 12.01], [-8.27, 1.89, 12.01], [-8.28, 5.8, 12.0], [-9.68, 3.88, 12.06], [-6.92, 5.77, 13.94], [-11.07, 7.76, 13.98], [-0.0, 3.84, 13.98], [-6.92, 1.92, 14.01], [-9.68, 3.82, 15.91], [-8.3, 5.81, 15.94], [-8.3, 1.89, 15.94], [-9.68, 7.81, 15.97], [-6.92, 1.87, 17.87], [-0.0, 3.86, 17.9], [-11.07, 7.78, 17.9], [-6.92, 5.86, 17.94], [-9.68, 7.76, 19.83], [-8.3, 1.91, 19.86], [-8.3, 5.83, 19.86], [-9.68, 3.91, 19.9], [-6.92, 5.81, 21.79], [-11.07, 7.8, 21.82], [-0.0, 3.88, 21.82], [-6.92, 1.96, 21.86], [-9.68, 3.86, 23.75], [-8.3, 5.85, 23.78], [-8.3, 1.93, 23.78], [-9.68, 0.0, 23.82], [-6.89, 1.87, 25.67], [-10.99, 3.87, 25.85], [-0.05, 7.84, 25.71], [-6.88, 5.9, 25.74], [-9.65, 7.83, 27.52], [-8.12, 1.84, 27.75], [-8.25, 5.95, 27.69], [-9.42, 3.91, 27.79], [-6.56, 6.39, 29.3], [-10.95, 7.75, 29.61], [-10.4, 3.48, 29.9], [-6.21, 1.33, 29.31], [-5.03, 5.03, 52.4], [-2.37, 5.18, 52.38], [-10.68, 5.19, 52.66], [-1.44, 3.86, 50.57], [-2.29, 1.16, 50.51], [-3.32, 6.54, 50.42], [-1.4, 7.74, 48.39], [-2.32, 5.12, 48.39], [-3.29, 2.57, 48.44], [-1.41, 3.83, 46.33], [-9.7, 3.81, 46.33], [-3.29, 6.5, 46.33], [-1.41, 7.75, 44.24], [-2.32, 5.12, 44.24], [-10.67, 5.19, 44.24], [-1.41, 3.83, 42.15], [-9.7, 3.81, 42.15], [-3.29, 6.5, 42.15], [-1.41, 7.75, 40.05], [-2.32, 5.12, 40.05], [-10.67, 5.19, 40.05], [-1.41, 3.83, 37.96], [-9.7, 3.81, 37.96], [-3.29, 6.5, 37.96], [-1.4, 7.76, 35.92], [-2.31, 5.12, 35.91], [-10.65, 5.18, 35.87], [-1.43, 3.84, 33.84], [-9.66, 3.76, 33.76], [-3.32, 6.57, 33.93], [-1.51, 0.03, 31.78], [-2.37, 5.25, 31.86], [-10.73, 5.22, 31.84], [-8.72, 2.42, 52.4], [-6.06, 2.57, 52.38], [-3.3, 2.58, 52.66], [-5.12, 1.24, 50.57], [-5.98, 6.38, 50.51], [-7.01, 3.92, 50.42], [-5.09, 5.12, 48.39], [-6.01, 2.5, 48.39], [-6.98, 7.8, 48.44], [-5.1, 1.21, 46.33], [-2.32, 1.2, 46.33], [-6.98, 3.88, 46.33], [-5.1, 5.14, 44.24], [-6.01, 2.5, 44.24], [-3.29, 2.57, 44.24], [-5.1, 1.21, 42.15], [-2.32, 1.2, 42.15], [-6.98, 3.88, 42.15], [-5.1, 5.14, 40.05], [-6.01, 2.5, 40.05], [-3.29, 2.57, 40.05], [-5.1, 1.21, 37.96], [-2.32, 1.2, 37.96], [-6.98, 3.88, 37.96], [-5.14, 5.14, 35.87], [-6.04, 2.52, 35.82], [-3.34, 2.6, 35.9], [-5.15, 1.25, 33.71], [-2.36, 1.25, 33.82], [-6.95, 3.86, 33.66], [-4.95, 5.16, 31.72], [-6.07, 2.48, 31.52], [-3.22, 2.65, 31.68], [-1.34, 7.65, 52.4], [-9.75, 7.8, 52.38], [-6.99, 7.81, 52.66], [-8.81, 6.47, 50.57], [-9.67, 3.77, 50.51], [-10.7, 1.31, 50.42], [-8.78, 2.51, 48.39], [-9.7, 7.73, 48.39], [-10.66, 5.19, 48.44], [-8.78, 6.44, 46.33], [-6.01, 6.43, 46.33], [-10.67, 1.27, 46.33], [-8.78, 2.52, 44.24], [-9.7, 7.73, 44.24], [-6.98, 7.8, 44.24], [-8.78, 6.44, 42.15], [-6.01, 6.43, 42.15], [-10.67, 1.27, 42.15], [-8.78, 2.52, 40.05], [-9.7, 7.73, 40.05], [-6.98, 7.8, 40.05], [-8.78, 6.44, 37.96], [-6.01, 6.43, 37.96], [-10.67, 1.27, 37.96], [-8.76, 2.52, 35.88], [-9.69, 7.72, 35.89], [-6.97, 7.82, 35.87], [-8.76, 6.44, 33.82], [-6.04, 6.46, 33.77], [-10.69, 1.26, 33.84], [-8.88, 2.4, 31.67], [-9.76, 7.8, 31.79], [-7.09, 7.76, 31.67]], "relaxed_positions_A": [[-3.71, 3.82, 8.5], [-2.58, 5.83, 7.82], [-2.62, 1.84, 7.94], [-3.8, 7.78, 8.54], [-1.37, 1.84, 9.96], [-5.54, 3.85, 10.05], [-5.54, 7.76, 10.09], [-1.41, 5.85, 10.0], [-4.12, 7.74, 12.01], [-2.74, 1.89, 12.01], [-2.75, 5.8, 12.0], [-4.15, 3.88, 12.06], [-1.38, 5.77, 13.94], [-5.53, 7.76, 13.98], [-5.53, 3.84, 13.98], [-1.38, 1.92, 14.01], [-4.15, 3.82, 15.91], [-2.77, 5.81, 15.94], [-2.77, 1.89, 15.94], [-4.15, 7.81, 15.97], [-1.38, 1.87, 17.87], [-5.53, 3.86, 17.9], [-5.53, 7.78, 17.9], [-1.38, 5.86, 17.94], [-4.15, 7.76, 19.83], [-2.77, 1.91, 19.86], [-2.77, 5.83, 19.86], [-4.15, 3.91, 19.9], [-1.38, 5.81, 21.79], [-5.53, 7.8, 21.82], [-5.53, 3.88, 21.82], [-1.38, 1.96, 21.86], [-4.15, 3.86, 23.75], [-2.77, 5.85, 23.78], [-2.77, 1.93, 23.78], [-4.15, 0.0, 23.82], [-1.43, 1.93, 25.75], [-5.54, 3.88, 25.75], [-5.49, 7.82, 25.74], [-1.35, 5.85, 25.75], [-4.3, 7.79, 27.88], [-2.82, 1.96, 27.79], [-2.87, 5.87, 27.55], [-4.23, 3.96, 27.81], [-1.7, 5.99, 29.55], [-3.69, 7.14, 30.61], [-5.77, 4.1, 29.66], [-1.29, 2.01, 29.71], [-9.24, 3.82, 8.5], [-8.11, 5.83, 7.82], [-8.15, 1.84, 7.94], [-9.33, 7.78, 8.54], [-6.9, 1.84, 9.96], [-0.01, 3.85, 10.05], [-0.0, 7.76, 10.09], [-6.94, 5.85, 10.0], [-9.65, 7.74, 12.01], [-8.27, 1.89, 12.01], [-8.28, 5.8, 12.0], [-9.68, 3.88, 12.06], [-6.92, 5.77, 13.94], [-11.07, 7.76, 13.98], [0.0, 3.84, 13.98], [-6.92, 1.92, 14.01], [-9.68, 3.82, 15.91], [-8.3, 5.81, 15.94], [-8.3, 1.89, 15.94], [-9.68, 7.81, 15.97], [-6.92, 1.87, 17.87], [0.0, 3.86, 17.9], [-11.07, 7.78, 17.9], [-6.92, 5.86, 17.94], [-9.68, 7.76, 19.83], [-8.3, 1.91, 19.86], [-8.3, 5.83, 19.86], [-9.68, 3.91, 19.9], [-6.92, 5.81, 21.79], [-11.07, 7.8, 21.82], [0.0, 3.88, 21.82], [-6.92, 1.96, 21.86], [-9.68, 3.86, 23.75], [-8.3, 5.85, 23.78], [-8.3, 1.93, 23.78], [-9.68, 0.0, 23.82], [-6.88, 1.86, 25.65], [-10.98, 3.86, 25.87], [-0.06, 7.84, 25.71], [-6.87, 5.91, 25.74], [-9.67, 7.84, 27.53], [-8.1, 1.82, 27.74], [-8.28, 5.95, 27.68], [-9.42, 3.88, 27.83], [-6.66, 6.3, 29.36], [-10.96, 7.78, 29.61], [-10.39, 3.43, 29.96], [-6.23, 1.25, 29.34], [-5.03, 5.03, 52.43], [-2.37, 5.18, 52.41], [-10.68, 5.19, 52.69], [-1.44, 3.86, 50.6], [-2.29, 1.16, 50.54], [-3.32, 6.54, 50.46], [-1.4, 7.74, 48.42], [-2.32, 5.12, 48.42], [-3.29, 2.57, 48.47], [-1.41, 3.83, 46.36], [-9.7, 3.81, 46.36], [-3.29, 6.5, 46.36], [-1.41, 7.75, 44.27], [-2.32, 5.12, 44.27], [-10.67, 5.19, 44.27], [-1.41, 3.83, 42.18], [-9.7, 3.81, 42.18], [-3.29, 6.5, 42.18], [-1.41, 7.75, 40.08], [-2.32, 5.12, 40.09], [-10.67, 5.19, 40.09], [-1.41, 3.83, 37.99], [-9.7, 3.81, 37.99], [-3.29, 6.5, 37.99], [-1.4, 7.76, 35.94], [-2.31, 5.12, 35.94], [-10.66, 5.18, 35.91], [-1.42, 3.84, 33.86], [-9.67, 3.78, 33.81], [-3.32, 6.57, 33.95], [-1.48, -0.0, 31.82], [-2.36, 5.27, 31.89], [-10.73, 5.22, 31.85], [-8.72, 2.42, 52.43], [-6.06, 2.57, 52.41], [-3.3, 2.58, 52.69], [-5.12, 1.24, 50.6], [-5.98, 6.39, 50.54], [-7.01, 3.93, 50.46], [-5.09, 5.12, 48.42], [-6.01, 2.5, 48.42], [-6.98, 7.8, 48.47], [-5.1, 1.21, 46.36], [-2.32, 1.2, 46.36], [-6.98, 3.88, 46.36], [-5.1, 5.14, 44.27], [-6.01, 2.51, 44.27], [-3.29, 2.58, 44.27], [-5.1, 1.21, 42.18], [-2.32, 1.2, 42.18], [-6.98, 3.88, 42.18], [-5.1, 5.14, 40.08], [-6.01, 2.51, 40.09], [-3.29, 2.58, 40.09], [-5.1, 1.21, 37.99], [-2.32, 1.2, 37.99], [-6.98, 3.88, 37.99], [-5.13, 5.13, 35.89], [-6.03, 2.53, 35.85], [-3.33, 2.6, 35.92], [-5.14, 1.24, 33.7], [-2.35, 1.26, 33.84], [-6.96, 3.86, 33.69], [-4.94, 5.17, 31.73], [-6.11, 2.45, 31.55], [-3.19, 2.66, 31.71], [-1.34, 7.65, 52.43], [-9.75, 7.8, 52.41], [-6.99, 7.81, 52.69], [-8.81, 6.47, 50.6], [-9.67, 3.77, 50.54], [-10.7, 1.31, 50.46], [-8.78, 2.51, 48.42], [-9.7, 7.73, 48.42], [-10.66, 5.19, 48.47], [-8.79, 6.44, 46.36], [-6.01, 6.43, 46.36], [-10.67, 1.27, 46.36], [-8.79, 2.52, 44.27], [-9.7, 7.74, 44.27], [-6.98, 7.81, 44.27], [-8.79, 6.44, 42.18], [-6.01, 6.43, 42.18], [-10.67, 1.27, 42.18], [-8.79, 2.52, 40.08], [-9.7, 7.74, 40.09], [-6.98, 7.81, 40.09], [-8.79, 6.44, 37.99], [-6.01, 6.43, 37.99], [-10.67, 1.27, 37.99], [-8.77, 2.52, 35.9], [-9.68, 7.73, 35.93], [-6.96, 7.82, 35.9], [-8.78, 6.42, 33.83], [-6.05, 6.44, 33.8], [-10.69, 1.28, 33.88], [-8.85, 2.37, 31.7], [-9.77, 7.81, 31.83], [-7.1, 7.73, 31.7]], "largest_force_eV_per_A": 0.058}, "notes_on_the_results": {"warnings": ["The slab of NbRuSb carries a field, by which its levels are put 0.13 eV lower at the interface than in its middle. The values are less sure for that.", "Alone, the slab of NbRuSb has states deep in its gap, as a face that isn't fully reconstructed does. Its bare levels, the dipole and the work may therefore be far from a real surface's, and so may the line-up where the crystals hardly bond.", "The joined cell has rearranged, moving an atom of As in Ga₂AsP by 2.2 Å, and another search could end elsewhere."]}, "run_times": ["structure search with the learned potential PET-MAD and D3 (195 atoms): 355 s on 16 vCPUs (AMD EPYC).", "r²SCAN+rVV10 potentials and edges of a bulk crystal in our DFT code, 2 runs (3 to 4 atoms): 7 s each on 16 vCPUs (Intel Xeon).", "HSE06 band edges of a bulk crystal in our DFT code, 2 runs (3 to 4 atoms): 6 to 9 s each on 16 vCPUs (AMD EPYC).", "r²SCAN+rVV10 relaxation of a slab in our DFT code, 3 runs (96 to 195 atoms): 94 to 686 s each on 16 vCPUs (AMD EPYC, Intel Xeon).", "r²SCAN+rVV10 single point of a slab in our DFT code, 3 runs (96 to 195 atoms): 87 to 490 s each on 16 vCPUs (AMD EPYC, Intel Xeon)."]}